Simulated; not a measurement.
{"formula": "Ba3LaIrO6", "space_group": "R-3c", "property": "phonon spectrum", "method": {"name": "harmonic phonons by finite displacements in r²SCAN", "program": "The DFT code for the forces and phonopy 4.13 for the interpolation, with our own scripts for the force constants and sums", "known_error": "In our tests of r²SCAN on insulators without moments, the highest optical frequency at Γ, without any longitudinal shift, was typically 1.3% from the measured one (91 crystals) and the entropy at 298 K 1.2% (62), with nine in ten within about 6 and 4%, but one soft polar mode was 30% too low."}, "notes": ["The force constants are from frozen waves at 4 distinct wavevectors, on a superlattice that is at least 14 Å across.", "The LO–TO splitting is from Born charges and ε∞ found by perturbation theory with r²SCAN.", "The optical frequencies at Γ are without the shift of the longitudinal modes.", "The sums over the modes are given whether or not the crystal survives to each temperature, and leave out anharmonicity and thermal expansion.", "An instability between the calculated wavevectors could be missed, as could a weak one to a uniform strain.", "The Debye temperature is that of a Debye spectrum with the same mean frequency, and can lie far from the usual one, which rests on the sound waves.", "The dispersion's lines are in the reciprocal axes of the conventional cell, and run from Γ up to the wave that doubles the primitive cell. A point with * is interpolated, which is least sure for the lowest branches, and can make a real mode imaginary. At ζ = 0 the longitudinal modes have their shift for that direction.", "Wavevectors q are in the reciprocal axes of the conventional cell.", "The values leave out spin–orbit coupling.", "The remaining notes are on the crystal's structure and ground state.", "In our tests on compounds of Rh, Ir, Pd, Pt or Au with oxygen or a halogen, the gap in r²SCAN was typically 30 to 50% narrower than HSE06's, which may itself be too wide.", "With spin–orbit coupling a gap in r²SCAN is usually too narrow, so it needn't be nearer the real one than the gap without."], "structure": {"cell": {"a": 10.362, "c": 11.957}, "sites": [["Ba", "18e", 0.3686, 0, 0.25], ["La", "6a", 0, 0, 0.25], ["Ir", "6b", 0, 0, 0], ["O", "36f", 0.0203, 0.174, 0.3932]], "relaxed_in": "r²SCAN", "starting_structure": "a guess, made by putting other elements into another crystal's structure, and relaxing or resizing it with learned potentials"}, "values": {"has_imaginary_modes": false, "highest_frequency_cm-1": 533, "optical_frequencies_at_gamma_cm-1": [76, 76, 85, 86, 87, 87, 87, 90, 90, 99, 106, 106, 108, 111, 111, 120, 120, 128, 132, 132, 145, 145, 151, 158, 158, 174, 180, 190, 202, 220, 220, 247, 269, 269, 271, 271, 273, 298, 298, 314, 314, 339, 339, 348, 349, 349, 355, 357, 357, 395, 409, 423, 423, 443, 463, 463, 469, 469, 482, 482, 491, 498, 525], "highest_longitudinal_frequency_at_gamma_cm-1": 533, "frequencies_at_zone_boundary_cm-1": {"q = (1/2, 0, 1/2)": [52, 52, 58, 58, 86, 86, 91, 91, 96, 96, 96, 96, 99, 99, 106, 106, 107, 107, 112, 112, 136, 136, 137, 137, 147, 147, 154, 154, 186, 186, 194, 194, 230, 230, 243, 243, 266, 266, 292, 292, 300, 300, 324, 324, 334, 334, 345, 345, 350, 350, 371, 371, 415, 415, 435, 435, 456, 456, 461, 461, 476, 476, 508, 508, 519, 519], "q = (0, 1/2, 1)": [62, 68, 71, 74, 76, 76, 81, 82, 88, 90, 97, 97, 100, 106, 108, 113, 114, 117, 117, 119, 122, 133, 139, 141, 147, 154, 159, 159, 172, 176, 179, 183, 210, 233, 237, 264, 271, 275, 276, 294, 301, 307, 314, 325, 334, 337, 343, 345, 349, 350, 367, 390, 414, 415, 428, 445, 450, 459, 463, 466, 484, 488, 489, 500, 519, 527], "q = (0, 0, 3/2)": [80, 80, 80, 80, 82, 82, 88, 88, 88, 88, 97, 97, 98, 98, 98, 98, 120, 120, 120, 120, 125, 125, 141, 141, 145, 145, 145, 145, 172, 172, 189, 189, 227, 227, 227, 227, 276, 276, 301, 301, 301, 301, 322, 322, 322, 322, 350, 350, 350, 350, 356, 356, 430, 430, 449, 449, 449, 449, 473, 473, 493, 493, 493, 493, 513, 513]}, "dispersion_cm-1": {"(ζ, 0, 0)": {"ζ = 0": [0, 0, 0, 76, 76, 85, 86, 87, 87, 87, 90, 90, 99, 106, 107, 108, 111, 120, 120, 126, 128, 132, 145, 145, 151, 158, 158, 171, 174, 180, 190, 202, 220, 220, 247, 269, 269, 271, 273, 276, 298, 306, 314, 314, 339, 340, 348, 349, 349, 355, 357, 358, 395, 409, 423, 443, 453, 463, 469, 469, 482, 482, 491, 498, 525, 533], "ζ = 3/4*": [63, 63, 67, 68, 82, 84, 85, 85, 90, 90, 92, 97, 97, 107, 109, 110, 111, 115, 118, 121, 125, 127, 142, 144, 152, 153, 154, 159, 172, 173, 179, 184, 212, 224, 240, 260, 267, 276, 283, 299, 301, 306, 323, 330, 330, 336, 341, 341, 344, 351, 364, 383, 418, 420, 436, 449, 454, 459, 461, 463, 478, 481, 497, 502, 517, 526], "ζ = 3/2": [62, 68, 71, 74, 76, 76, 81, 82, 88, 90, 97, 97, 100, 106, 108, 113, 114, 117, 117, 119, 122, 133, 139, 141, 147, 154, 159, 159, 172, 176, 179, 183, 210, 233, 237, 264, 271, 275, 276, 294, 301, 307, 314, 325, 334, 337, 343, 345, 349, 350, 367, 390, 414, 415, 428, 445, 450, 459, 463, 466, 484, 488, 489, 500, 519, 527]}, "(ζ, ζ, 0)": {"ζ = 0": [0, 0, 0, 76, 76, 85, 86, 87, 87, 87, 90, 90, 99, 106, 107, 108, 111, 120, 120, 126, 128, 132, 145, 145, 151, 158, 158, 171, 174, 180, 190, 202, 220, 220, 247, 269, 269, 271, 273, 276, 298, 306, 314, 314, 339, 340, 348, 349, 349, 355, 357, 358, 395, 409, 423, 443, 453, 463, 469, 469, 482, 482, 491, 498, 525, 533], "ζ = 1/3*": [47, 52, 71, 78, 78, 79, 84, 88, 89, 91, 95, 96, 99, 101, 102, 106, 112, 113, 120, 122, 129, 131, 143, 145, 149, 156, 157, 159, 174, 182, 183, 183, 212, 232, 235, 264, 270, 271, 280, 292, 303, 305, 313, 328, 334, 336, 340, 344, 346, 352, 364, 384, 411, 420, 436, 438, 449, 458, 463, 468, 471, 489, 496, 499, 524, 528], "ζ = 1/2": [62, 68, 71, 74, 76, 76, 81, 82, 88, 90, 97, 97, 100, 106, 108, 113, 114, 117, 117, 119, 122, 133, 139, 141, 147, 154, 159, 159, 172, 176, 179, 183, 210, 233, 237, 264, 271, 275, 276, 294, 301, 307, 314, 325, 334, 337, 343, 345, 349, 350, 367, 390, 414, 415, 428, 445, 450, 459, 463, 466, 484, 488, 489, 500, 519, 527]}, "(0, 0, ζ)": {"ζ = 0": [0, 0, 0, 76, 76, 85, 86, 87, 87, 87, 90, 90, 105, 106, 106, 108, 111, 111, 120, 120, 128, 132, 132, 145, 145, 151, 158, 158, 174, 190, 202, 215, 220, 220, 247, 269, 269, 271, 271, 273, 298, 298, 314, 314, 339, 339, 348, 349, 349, 357, 357, 393, 409, 423, 423, 443, 463, 463, 469, 469, 482, 482, 491, 498, 511, 525], "ζ = 3/4*": [50, 50, 77, 77, 78, 81, 81, 82, 87, 87, 94, 100, 104, 104, 104, 109, 116, 116, 121, 121, 125, 125, 139, 142, 142, 148, 156, 156, 175, 182, 190, 190, 218, 218, 254, 254, 262, 278, 288, 288, 307, 307, 330, 330, 331, 331, 342, 342, 351, 351, 363, 385, 418, 426, 426, 448, 452, 454, 454, 470, 470, 487, 502, 502, 511, 523], "ζ = 3/2": [80, 80, 80, 80, 82, 82, 88, 88, 88, 88, 97, 97, 98, 98, 98, 98, 120, 120, 120, 120, 125, 125, 141, 141, 145, 145, 145, 145, 172, 172, 189, 189, 227, 227, 227, 227, 276, 276, 301, 301, 301, 301, 322, 322, 322, 322, 350, 350, 350, 350, 356, 356, 430, 430, 449, 449, 449, 449, 473, 473, 493, 493, 493, 493, 513, 513]}}, "density_of_states": {"bin_width_cm-1": 40, "percent_of_modes": [1, 6, 22, 13, 6, 4, 5, 7, 11, 3, 5, 9, 6, 2]}, "mean_frequency_cm-1": 248, "mean_frequency_by_element_cm-1": {"Ba": 106, "La": 148, "Ir": 165, "O": 349}, "debye_temperature_of_the_mean_frequency_K": 476, "widest_gap_cm-1": 0, "zero_point_energy_meV_per_atom": 46.1, "vibrational_free_energy_meV_per_atom": {"50 K": 46, "100 K": 43, "200 K": 28, "298 K": 4, "600 K": -109, "1000 K": -317}, "vibrational_entropy_J_per_K_mol_atoms": {"50 K": 2.7, "100 K": 8.7, "200 K": 19.3, "298 K": 27.4, "600 K": 43.5, "1000 K": 55.9}, "isochoric_heat_capacity_J_per_K_mol_atoms": {"50 K": 5.6, "100 K": 11.8, "200 K": 18.7, "298 K": 21.6, "600 K": 24.0, "1000 K": 24.6}, "isochoric_specific_heat_at_298_K_J_per_g_K": 0.283, "mean_on_site_force_constant_N_per_m": {"Ba": 102, "La": 231, "Ir": 442, "O": 126}, "rms_displacement_along_one_axis_at_298_K_Å": {"Ba": 0.082, "La": 0.072, "Ir": 0.062, "O": 0.09}, "rms_displacement_along_one_axis_at_0_K_Å": {"Ba": 0.036, "La": 0.032, "Ir": 0.027, "O": 0.06}, "rms_displacement_by_axis_at_298_K_Å": {"Ba": {"c": 0.082, "perpendicular to c": 0.082}, "La": {"c": 0.064, "perpendicular to c": 0.076}, "Ir": {"c": 0.057, "perpendicular to c": 0.064}, "O": {"c": 0.083, "perpendicular to c": 0.093}}}, "ground_state": {"method": "r²SCAN", "program": "dft", "energy_above_hull_meV_per_atom": 0, "magnetic_order": "none"}, "notes_on_the_results": {"notes": ["The zone's boundary is listed only where a wave doubles the cell. The softest mode there has 55% of its kinetic energy on Ba, 20% on La and 16% on Ir, and moves the atoms mostly perpendicular to c.", "The spectrum has no gap wider than 6 cm⁻¹."]}, "run_times": {"this_property": ["r²SCAN single point (22 atoms, 128 k-points): 34 s on 4 vCPUs (AMD EPYC).", "r²SCAN single point, 56 runs: from 29 s (22 atoms, 128 k-points) to 92 s (44 atoms, 64 k-points) on 16 vCPUs (AMD EPYC), summing to 51 min.", "r²SCAN DFPT permittivity and Born charges with their ground state (22 atoms, 54 k-points, further k-points of its own for the field's response): 24 s on 16 vCPUs (AMD EPYC).", "phonopy, phonon spectrum and thermal properties from given force constants (22 atoms): 3 s on 4 vCPUs (AMD EPYC).", "phonopy, phonon density of states from given force constants (22 atoms): 2 s on 4 vCPUs (AMD EPYC).", "phonopy, phonon dispersion from given force constants (22 atoms): 1 s on 4 vCPUs (AMD EPYC).", "Together these used 14 vCPU-hours."]}}